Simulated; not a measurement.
{"material": "F-43m CdS(100) on P2₁2₁2₁ BaGeO₃(001)", "family": "junctions of semiconductors and insulators", "design": {"substrate": "BaGeO3", "film": "CdS F-43m", "fit": 1}, "method": "One abrupt interface between two stoichiometric slabs in vacuum, at 0 K, with the film strained to the substrate. Indices are on the axes of each space group's standard setting. Each crystal was relaxed beforehand in r²SCAN+rVV10 in VASP. The learned potential PET-MAD ranked its faces and endings, and with D3 chose the arrangement, and but for magnetic metals and some other magnets set the film's thinning and inner displacements and each slab's far face, which DFT holds as they are. r²SCAN+rVV10 in our DFT code (PAW, 480 eV, dipole correction) relaxed up to 6 Å on each side of the interface, and the same atoms of each slab alone, for up to three pairs of endings. The values are those of the pair with the highest work of separation less the cost of its two cuts, which is the potential's less what the bare slabs gain in DFT. Band edges are those of the unstrained bulk crystals in HSE06, plus any spin–orbit shift from r²SCAN in VASP, lined up by the atoms' potentials in each slab's middle, and followed to the interface along any field there.", "check_against_measurements": {"summary": "The valence offsets were compared with published measurements on 103 pairs, whatever face was measured, and the conduction offsets on 40, many of them derived from measured gaps. They were 0.91 and 0.93 eV off (root mean square). Half of the valence offsets were within 0.38 eV, but 19 missed by over 1 eV, and the worst by 3.9 eV. Sorted afterwards, those with a face that is said to be made neutral by a partly filled plane, or with a warning of a field, did no better than predicting no change, and those with a gap of over 6 eV were about 1.2 eV off. The work and the dipole are unchecked. About a fifth of the library was added after this comparison: most of its magnets, ordered alloys and semimetals, every crystal of over 24 atoms, and those with Pr, Nd or a noble gas.", "properties": {"valence offset": {"bar": "missed, with a mean error in a change of 0.92 eV, against a bar of 0.35 and 1.76 for predicting no change", "least_change_taken_as_resolved": "0.95 eV"}, "conduction offset": {"bar": "missed, with a mean error in a change of 0.70 eV, against a bar of 0.35 and 1.42 for predicting no change", "least_change_taken_as_resolved": "0.95 eV"}}}, "known_limit": "Our DFT code often warns that a k-mesh, which is shifted off Γ, lacks the crystal's symmetry. For 107 bulk crystals with that warning, the HSE06 gaps were within 0.1 eV of VASP's. Its effect on the slabs is untested.", "warnings": ["Nothing tests how far the two crystals would react in time, or whether this interface could be grown. Other faces, endings or oxygen contents can give very different values."], "caution": "Some of these results are doubtful; see the notes after them.", "substrate": {"formula": "BaGeO3", "space_group": "P2_12_12_1", "lattice_lengths_A": [4.594, 5.7, 12.793], "face": "(001)", "cells_in_the_ending": 1, "outer_planes_before_relaxing": "O, Ba at 0.5 Å, GeO at 1.2 Å, O at 1.6 Å", "on_the_relaxed_bare_face": "each element's outermost atom lies at a depth of 0.0 Å for O, 0.4 Å for Ba and 1.1 Å for Ge", "hse06_gap_eV": 5.51, "r2scan_rvv10_gap_without_spin_orbit_coupling_eV": 4.32, "spin_orbit_coupling_included": true, "bare_ionisation_energy_eV": 6.62, "bare_electron_affinity_eV": 1.11}, "film": {"formula": "CdS", "space_group": "F-43m", "lattice_lengths_A": [5.862, 5.862, 5.862], "face": "(100)", "cells_in_the_ending": 2, "outer_planes_before_relaxing": "Cd, S₂ at 1.5 Å, Cd₂ at 2.9 Å", "on_the_relaxed_bare_face": "each element's outermost atom lies at a depth of 0.0 Å for Cd and 0.2 Å for S", "note": "The lattice lengths are the unstrained crystal's, and the bare levels the strained film's.", "hse06_gap_eV": 2.11, "r2scan_rvv10_gap_without_spin_orbit_coupling_eV": 1.5, "spin_orbit_coupling_included": true, "bare_ionisation_energy_eV": 6.25, "bare_electron_affinity_eV": 4.14}, "fit": "6 cells of CdS(100) on 4 of BaGeO₃(001), with [010] along [010], in 104.7 Å² and 216 atoms; the film is strained by +4.5% and −2.8% in the plane and −1.2% along its normal", "values": {"valence_offset_eV": 1.69, "conduction_offset_eV": -1.71, "work_of_separation_J_per_m2": 0.71, "shortest_distance_across_A": 2.21, "interface_dipole_eV": 1.31, "alignment": "straddling (type I), with the lower conduction edge in CdS and the higher valence edge in CdS"}, "standard_errors": {}, "definitions": {"valence_offset_eV": "The film's valence edge less the substrate's.", "conduction_offset_eV": "The film's conduction edge less the substrate's.", "work_of_separation_J_per_m2": "The energy to part the interface into two relaxed slabs, with the film still strained.", "shortest_distance_across_A": "The shortest distance between an atom of the substrate and one of the film.", "interface_dipole_eV": "How far joining raises the film's levels against the substrate's, from where a common vacuum level puts them."}, "search": ["the learned potential PET-MAD, with D3's dispersion, relaxed 32 placings of 2 pairs of endings, and has a work of separation of 0.72 J/m² for this one", "BaGeO₃ ends, before relaxing and in one cell of its face, in O, Ba at 0.5 Å, GeO at 1.2 Å, O at 1.6 Å", "CdS(100) is made neutral by a partly filled outer plane, and ends, before relaxing and in 2 cells of its face, in Cd, S₂ at 1.5 Å, Cd₂ at 2.9 Å"], "other_endings": ["in the same DFT with CdS ending in S, Cd₂ at 1.5 Å, S₂ at 2.9 Å, which ranks 0.52 J/m² behind: valence offset +0.72 eV, conduction offset −2.68 eV, dipole +1.92 eV and work of separation 0.50 J/m², with a bare ionisation energy of 7.82 eV for CdS and Cd–O nearest across (its joined cell's furthest atom, of Cd, moved 1.72 Å; less sure, for a rearranged joined cell)"], "bonding": "shortest distance across 2.21 Å (Cd–O, the film's atom first); contacts within 1.17 times their covalent radii and 0.7 Å of both atoms' shortest: Cd–O 2.9 per nm² at 2.21–2.25 Å, S–Ba 4.8 per nm² at 3.25–3.65 Å", "structure": {"cell_A": [[0.0, 5.7, 0.0], [-18.375, 0.0, 0.0], [0.0, 0.0, 53.76]], "symbols": "O Ba O Ge O O Ge O Ba O O Ba O Ge O O Ge O Ba O O Ba O Ge O O Ge O Ba O O Ba O Ge O O Ge O Ba O O Ba O Ge O O Ge O Ba O O Ba O Ge O O Ge O Ba O O Ba O Ge O O Ge O Ba O O Ba O Ge O O Ge O Ba O O Ba O Ge O O Ge O Ba O O Ba O Ge O O Ge O Ba O O Ba O Ge O O Ge O Ba O O Ba O Ge O O Ge O Ba O Cd S S Cd Cd S S Cd Cd S S Cd Cd S S Cd Cd S S Cd Cd S S Cd Cd S S Cd Cd S S Cd Cd S S Cd Cd S S Cd Cd S S Cd Cd S S Cd Cd S S Cd Cd S S Cd Cd S S Cd Cd S S Cd Cd S S Cd Cd S S Cd Cd S S Cd Cd S S Cd Cd S S Cd Cd S S Cd Cd S S Cd Cd S S Cd", "substrate_atoms": 120, "positions_from_the_learned_potential_A": [[-12.7, 5.24, 6.77], [-10.48, 1.01, 7.17], [-12.71, 2.3, 7.7], [-13.0, 3.98, 7.89], [-10.2, 4.01, 8.22], [-12.5, 4.43, 9.59], [-10.72, 4.56, 9.85], [-10.43, 0.57, 9.94], [-12.78, 1.8, 10.66], [-10.38, 3.5, 11.16], [-12.61, 0.64, 13.03], [-10.23, 4.67, 13.51], [-12.59, 3.45, 14.16], [-12.29, 1.75, 14.31], [-10.51, 1.65, 14.63], [-12.81, 1.2, 15.95], [-10.0, 1.1, 16.27], [-10.29, 5.1, 16.42], [-12.52, 3.88, 17.07], [-10.31, 2.21, 17.55], [-12.69, 5.0, 19.48], [-10.5, 1.05, 19.9], [-12.74, 2.22, 20.69], [-13.0, 3.92, 20.79], [-10.22, 4.08, 20.97], [-12.45, 4.45, 22.43], [-10.66, 4.64, 22.62], [-10.42, 0.64, 22.77], [-12.71, 1.76, 23.65], [-10.17, 3.55, 23.86], [-8.11, 5.24, 6.77], [-5.88, 1.01, 7.17], [-8.11, 2.3, 7.7], [-8.4, 3.98, 7.89], [-5.61, 4.01, 8.22], [-7.91, 4.43, 9.59], [-6.13, 4.56, 9.85], [-5.83, 0.57, 9.94], [-8.19, 1.8, 10.66], [-5.78, 3.5, 11.16], [-8.02, 0.64, 13.03], [-5.63, 4.67, 13.51], [-7.99, 3.45, 14.16], [-7.7, 1.75, 14.31], [-5.92, 1.65, 14.63], [-8.21, 1.2, 15.95], [-5.4, 1.1, 16.27], [-5.69, 5.1, 16.42], [-7.93, 3.88, 17.07], [-5.72, 2.21, 17.55], [-8.13, 5.05, 19.38], [-5.9, 1.02, 19.88], [-8.13, 2.26, 20.59], [-8.44, 3.96, 20.67], [-5.62, 4.06, 20.89], [-7.92, 4.58, 22.27], [-6.13, 4.51, 22.58], [-5.8, 0.49, 22.74], [-8.07, 1.69, 23.42], [-5.88, 3.24, 23.68], [-3.52, 5.24, 6.77], [-1.29, 1.01, 7.17], [-3.52, 2.3, 7.7], [-3.81, 3.98, 7.89], [-1.01, 4.01, 8.22], [-3.31, 4.43, 9.59], [-1.53, 4.56, 9.85], [-1.24, 0.57, 9.94], [-3.6, 1.8, 10.66], [-1.19, 3.5, 11.16], [-3.42, 0.64, 13.03], [-1.04, 4.67, 13.51], [-3.4, 3.45, 14.16], [-3.11, 1.75, 14.31], [-1.32, 1.65, 14.63], [-3.62, 1.2, 15.95], [-0.81, 1.1, 16.27], [-1.1, 5.1, 16.42], [-3.34, 3.88, 17.07], [-1.13, 2.21, 17.55], [-3.42, 5.01, 19.44], [-1.28, 1.0, 19.93], [-3.54, 2.21, 20.6], [-3.84, 3.91, 20.7], [-1.0, 3.95, 21.11], [-3.36, 4.44, 22.36], [-1.59, 4.55, 22.69], [-1.27, 0.54, 22.78], [-3.71, 1.72, 23.46], [-1.35, 3.42, 23.98], [-17.3, 5.24, 6.77], [-15.07, 1.01, 7.17], [-17.3, 2.3, 7.7], [-17.59, 3.98, 7.89], [-14.79, 4.01, 8.22], [-17.09, 4.43, 9.59], [-15.32, 4.56, 9.85], [-15.02, 0.57, 9.94], [-17.38, 1.8, 10.66], [-14.97, 3.5, 11.16], [-17.21, 0.64, 13.03], [-14.82, 4.67, 13.51], [-17.18, 3.45, 14.16], [-16.89, 1.75, 14.31], [-15.1, 1.65, 14.63], [-17.4, 1.2, 15.95], [-14.59, 1.1, 16.27], [-14.88, 5.1, 16.42], [-17.12, 3.88, 17.07], [-14.91, 2.21, 17.55], [-17.28, 4.97, 19.51], [-15.06, 1.02, 19.95], [-17.28, 2.19, 20.71], [-17.59, 3.88, 20.81], [-14.78, 4.09, 21.07], [-17.08, 4.42, 22.46], [-15.29, 4.59, 22.72], [-15.03, 0.57, 22.94], [-17.48, 1.74, 23.61], [-14.89, 3.41, 23.91], [-18.18, 1.38, 46.99], [-4.25, 5.47, 46.8], [-1.48, 3.0, 46.8], [-5.93, 4.24, 45.28], [-2.87, 1.39, 45.38], [-4.39, 2.79, 43.86], [-1.34, 5.69, 43.86], [-5.93, 1.39, 42.43], [-2.87, 4.24, 42.43], [-4.4, 5.66, 40.98], [-1.34, 2.81, 40.98], [-18.18, 4.24, 39.53], [-2.87, 1.39, 39.53], [-4.4, 2.81, 38.09], [-1.34, 5.66, 38.09], [-18.18, 1.39, 36.64], [-2.87, 4.24, 36.64], [-4.4, 5.66, 35.19], [-1.34, 2.81, 35.19], [-5.93, 4.24, 33.75], [-2.87, 1.39, 33.75], [-4.4, 2.81, 32.3], [-1.34, 5.66, 32.3], [-18.18, 1.39, 30.85], [-2.87, 4.24, 30.85], [-4.45, 5.6, 29.37], [-1.31, 2.86, 29.44], [-18.18, 4.35, 28.0], [-2.83, 1.33, 28.06], [-4.28, 2.72, 26.5], [-1.08, 0.29, 26.51], [-2.32, 4.03, 25.91], [-12.06, 1.38, 46.99], [-16.5, 5.47, 46.8], [-13.73, 3.0, 46.8], [-18.18, 4.24, 45.28], [-15.12, 1.39, 45.38], [-16.64, 2.79, 43.86], [-13.59, 5.69, 43.86], [-18.18, 1.39, 42.43], [-15.12, 4.24, 42.43], [-16.65, 5.66, 40.98], [-13.59, 2.81, 40.98], [-12.06, 4.24, 39.53], [-15.12, 1.39, 39.53], [-16.65, 2.81, 38.09], [-13.59, 5.66, 38.09], [-12.06, 1.39, 36.64], [-15.12, 4.24, 36.64], [-16.65, 5.66, 35.19], [-13.59, 2.81, 35.19], [-18.18, 4.24, 33.75], [-15.12, 1.39, 33.75], [-16.65, 2.81, 32.3], [-13.59, 5.66, 32.3], [-12.06, 1.39, 30.85], [-15.12, 4.24, 30.85], [-16.62, 5.67, 29.46], [-13.6, 2.83, 29.45], [-12.07, 4.26, 28.01], [-15.1, 1.37, 28.02], [-16.83, 2.66, 26.66], [-13.45, 0.13, 26.52], [-15.05, 4.13, 25.99], [-5.93, 1.38, 46.99], [-10.38, 5.47, 46.8], [-7.6, 3.0, 46.8], [-12.05, 4.24, 45.28], [-8.99, 1.39, 45.38], [-10.52, 2.79, 43.86], [-7.47, 5.69, 43.86], [-12.06, 1.39, 42.43], [-8.99, 4.24, 42.43], [-10.52, 5.66, 40.98], [-7.46, 2.81, 40.98], [-5.93, 4.24, 39.53], [-8.99, 1.39, 39.53], [-10.52, 2.81, 38.09], [-7.46, 5.66, 38.09], [-5.93, 1.39, 36.64], [-8.99, 4.24, 36.64], [-10.52, 5.66, 35.19], [-7.46, 2.81, 35.19], [-12.06, 4.24, 33.75], [-8.99, 1.39, 33.75], [-10.52, 2.81, 32.3], [-7.46, 5.66, 32.3], [-5.93, 1.39, 30.85], [-8.99, 4.24, 30.85], [-10.52, 5.64, 29.45], [-7.41, 2.86, 29.35], [-5.93, 4.25, 27.72], [-8.97, 1.38, 28.02], [-10.84, 2.48, 26.7], [-7.57, 0.01, 26.33], [-9.41, 4.23, 25.82]], "relaxed_positions_A": [[-12.7, 5.24, 6.77], [-10.48, 1.01, 7.17], [-12.71, 2.3, 7.7], [-13.0, 3.98, 7.89], [-10.2, 4.01, 8.22], [-12.5, 4.43, 9.59], [-10.72, 4.56, 9.85], [-10.43, 0.57, 9.94], [-12.78, 1.8, 10.66], [-10.38, 3.5, 11.16], [-12.61, 0.64, 13.03], [-10.23, 4.67, 13.51], [-12.59, 3.45, 14.16], [-12.29, 1.75, 14.31], [-10.51, 1.65, 14.63], [-12.81, 1.2, 15.95], [-10.0, 1.1, 16.27], [-10.29, 5.1, 16.42], [-12.52, 3.88, 17.07], [-10.31, 2.21, 17.55], [-12.69, 5.0, 19.47], [-10.5, 1.05, 19.9], [-12.74, 2.22, 20.67], [-13.0, 3.92, 20.77], [-10.23, 4.08, 20.96], [-12.45, 4.45, 22.41], [-10.66, 4.64, 22.61], [-10.43, 0.64, 22.75], [-12.71, 1.77, 23.63], [-10.18, 3.55, 23.85], [-8.11, 5.24, 6.77], [-5.88, 1.01, 7.17], [-8.11, 2.3, 7.7], [-8.4, 3.98, 7.89], [-5.61, 4.01, 8.22], [-7.91, 4.43, 9.59], [-6.13, 4.56, 9.85], [-5.83, 0.57, 9.94], [-8.19, 1.8, 10.66], [-5.78, 3.5, 11.16], [-8.02, 0.64, 13.03], [-5.63, 4.67, 13.51], [-7.99, 3.45, 14.16], [-7.7, 1.75, 14.31], [-5.92, 1.65, 14.63], [-8.21, 1.2, 15.95], [-5.4, 1.1, 16.27], [-5.69, 5.1, 16.42], [-7.93, 3.88, 17.07], [-5.72, 2.21, 17.55], [-8.13, 5.05, 19.38], [-5.9, 1.02, 19.89], [-8.14, 2.26, 20.58], [-8.44, 3.95, 20.66], [-5.63, 4.06, 20.89], [-7.93, 4.57, 22.26], [-6.14, 4.51, 22.58], [-5.8, 0.49, 22.72], [-8.07, 1.7, 23.43], [-5.89, 3.24, 23.67], [-3.52, 5.24, 6.77], [-1.29, 1.01, 7.17], [-3.52, 2.3, 7.7], [-3.81, 3.98, 7.89], [-1.01, 4.01, 8.22], [-3.31, 4.43, 9.59], [-1.53, 4.56, 9.85], [-1.24, 0.57, 9.94], [-3.6, 1.8, 10.66], [-1.19, 3.5, 11.16], [-3.42, 0.64, 13.03], [-1.04, 4.67, 13.51], [-3.4, 3.45, 14.16], [-3.11, 1.75, 14.31], [-1.32, 1.65, 14.63], [-3.62, 1.2, 15.95], [-0.81, 1.1, 16.27], [-1.1, 5.1, 16.42], [-3.34, 3.88, 17.07], [-1.13, 2.21, 17.55], [-3.43, 5.01, 19.43], [-1.28, 1.0, 19.93], [-3.54, 2.21, 20.59], [-3.84, 3.91, 20.69], [-1.0, 3.94, 21.1], [-3.36, 4.44, 22.35], [-1.59, 4.55, 22.69], [-1.27, 0.54, 22.77], [-3.7, 1.72, 23.45], [-1.35, 3.41, 23.98], [-17.3, 5.24, 6.77], [-15.07, 1.01, 7.17], [-17.3, 2.3, 7.7], [-17.59, 3.98, 7.89], [-14.79, 4.01, 8.22], [-17.09, 4.43, 9.59], [-15.32, 4.56, 9.85], [-15.02, 0.57, 9.94], [-17.38, 1.8, 10.66], [-14.97, 3.5, 11.16], [-17.21, 0.64, 13.03], [-14.82, 4.67, 13.51], [-17.18, 3.45, 14.16], [-16.89, 1.75, 14.31], [-15.1, 1.65, 14.63], [-17.4, 1.2, 15.95], [-14.59, 1.1, 16.27], [-14.88, 5.1, 16.42], [-17.12, 3.88, 17.07], [-14.91, 2.21, 17.55], [-17.28, 4.97, 19.51], [-15.07, 1.02, 19.95], [-17.29, 2.19, 20.7], [-17.6, 3.88, 20.8], [-14.78, 4.09, 21.07], [-17.08, 4.42, 22.45], [-15.3, 4.59, 22.71], [-15.04, 0.57, 22.93], [-17.47, 1.73, 23.61], [-14.9, 3.41, 23.9], [-18.18, 1.39, 47.0], [-4.25, 5.48, 46.82], [-1.47, 3.01, 46.81], [-5.92, 4.24, 45.3], [-2.86, 1.39, 45.39], [-4.39, 2.79, 43.88], [-1.34, 5.69, 43.88], [-5.93, 1.39, 42.44], [-2.86, 4.24, 42.44], [-4.39, 5.67, 41.0], [-1.33, 2.82, 41.0], [-18.18, 4.24, 39.55], [-2.86, 1.39, 39.55], [-4.39, 2.82, 38.1], [-1.33, 5.67, 38.1], [-18.18, 1.39, 36.65], [-2.86, 4.24, 36.65], [-4.39, 5.67, 35.21], [-1.33, 2.82, 35.21], [-5.93, 4.24, 33.76], [-2.86, 1.39, 33.76], [-4.39, 2.82, 32.31], [-1.33, 5.67, 32.31], [-18.18, 1.39, 30.86], [-2.86, 4.24, 30.86], [-4.45, 5.61, 29.38], [-1.32, 2.86, 29.44], [-18.18, 4.34, 28.01], [-2.84, 1.34, 28.06], [-4.29, 2.72, 26.48], [-1.08, 0.29, 26.5], [-2.34, 4.03, 25.9], [-12.05, 1.39, 47.0], [-16.5, 5.48, 46.82], [-13.72, 3.01, 46.81], [-18.17, 4.24, 45.3], [-15.11, 1.39, 45.39], [-16.64, 2.79, 43.88], [-13.59, 5.69, 43.88], [-18.18, 1.39, 42.44], [-15.11, 4.24, 42.44], [-16.64, 5.67, 41.0], [-13.58, 2.82, 41.0], [-12.05, 4.24, 39.55], [-15.11, 1.39, 39.55], [-16.64, 2.82, 38.1], [-13.58, 5.67, 38.1], [-12.05, 1.39, 36.65], [-15.11, 4.24, 36.65], [-16.64, 5.67, 35.21], [-13.58, 2.82, 35.21], [-18.18, 4.24, 33.76], [-15.11, 1.39, 33.76], [-16.64, 2.82, 32.31], [-13.58, 5.67, 32.31], [-12.05, 1.39, 30.86], [-15.11, 4.24, 30.86], [-16.62, 5.68, 29.46], [-13.6, 2.83, 29.45], [-12.07, 4.26, 28.02], [-15.09, 1.38, 28.02], [-16.83, 2.67, 26.65], [-13.44, 0.13, 26.5], [-15.06, 4.15, 25.98], [-5.93, 1.39, 47.0], [-10.37, 5.48, 46.82], [-7.6, 3.01, 46.81], [-12.05, 4.24, 45.3], [-8.99, 1.39, 45.39], [-10.51, 2.79, 43.88], [-7.46, 5.69, 43.88], [-12.05, 1.39, 42.44], [-8.99, 4.24, 42.44], [-10.52, 5.67, 41.0], [-7.46, 2.82, 41.0], [-5.93, 4.24, 39.55], [-8.99, 1.39, 39.55], [-10.52, 2.82, 38.1], [-7.46, 5.67, 38.1], [-5.93, 1.39, 36.65], [-8.99, 4.24, 36.65], [-10.52, 5.67, 35.21], [-7.46, 2.82, 35.21], [-12.05, 4.24, 33.76], [-8.99, 1.39, 33.76], [-10.52, 2.82, 32.31], [-7.46, 5.67, 32.31], [-5.93, 1.39, 30.86], [-8.99, 4.24, 30.86], [-10.52, 5.64, 29.45], [-7.41, 2.86, 29.36], [-5.93, 4.25, 27.74], [-8.96, 1.37, 28.03], [-10.84, 2.48, 26.69], [-7.57, 0.01, 26.32], [-9.41, 4.23, 25.82]], "largest_force_eV_per_A": 0.041}, "notes_on_the_results": {"warnings": ["CdS's bare levels, and so the dipole, are those of its partly filled plane, and may be far from a real surface's. So may the line-up, where the crystals hardly bond.", "Alone, the slab of CdS has rearranged, moving an atom of Cd by 1.2 Å, much as in the joined cell. Its bare levels are that slab's, and the work is measured against it."]}, "run_times": ["structure search with the learned potential PET-MAD and D3 (216 atoms): 1,059 s on 16 vCPUs (AMD EPYC).", "r²SCAN+rVV10 potentials and edges of a bulk crystal in our DFT code, 2 runs (2 to 20 atoms): 13 to 19 s each on 16 vCPUs (AMD EPYC, Intel Xeon).", "HSE06 band edges of a bulk crystal in our DFT code (20 atoms): 12 s on 60 vCPUs (AMD EPYC).", "HSE06 band edges of a bulk crystal in our DFT code (2 atoms): 7 s on 16 vCPUs (Intel Xeon).", "r²SCAN+rVV10 relaxation of a slab in our DFT code, 4 runs (96 to 216 atoms): 120 to 997 s each on 16 vCPUs (AMD EPYC).", "r²SCAN+rVV10 single point of a slab in our DFT code, 4 runs (96 to 216 atoms): 103 to 527 s each on 16 vCPUs (AMD EPYC, Intel Xeon).", "r²SCAN+rVV10 relaxation of a slab in our DFT code (216 atoms): 857 s on 60 vCPUs (AMD EPYC).", "r²SCAN+rVV10 single point of a slab in our DFT code (216 atoms): 317 s on 60 vCPUs (Intel Xeon)."]}